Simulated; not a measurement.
{"material": "F-43m ZnS(111)A on P6₃/m Si₃N₄(0001)", "family": "junctions of semiconductors and insulators", "design": {"substrate": "Si3N4", "film": "ZnS", "fit": 1}, "method": "One abrupt interface between two stoichiometric slabs in vacuum, at 0 K, with the film strained to the substrate. Indices are on the axes of each space group's standard setting. Each crystal was relaxed beforehand in r²SCAN+rVV10 in VASP. The learned potential PET-MAD ranked its faces and endings, and with D3 chose the arrangement, and but for magnetic metals and some other magnets set the film's thinning and inner displacements and each slab's far face, which DFT holds as they are. r²SCAN+rVV10 in our DFT code (PAW, 480 eV, dipole correction) relaxed up to 6 Å on each side of the interface, and the same atoms of each slab alone, for up to three pairs of endings. The values are those of the pair with the highest work of separation less the cost of its two cuts, which is the potential's less what the bare slabs gain in DFT. Band edges are those of the unstrained bulk crystals in HSE06, plus any spin–orbit shift from r²SCAN in VASP, lined up by the atoms' potentials in each slab's middle, and followed to the interface along any field there.", "check_against_measurements": {"summary": "The valence offsets were compared with published measurements on 103 pairs, whatever face was measured, and the conduction offsets on 40, many of them derived from measured gaps. They were 0.91 and 0.93 eV off (root mean square). Half of the valence offsets were within 0.38 eV, but 19 missed by over 1 eV, and the worst by 3.9 eV. Sorted afterwards, those with a face that is said to be made neutral by a partly filled plane, or with a warning of a field, did no better than predicting no change, and those with a gap of over 6 eV were about 1.2 eV off. The work and the dipole are unchecked. About a fifth of the library was added after this comparison: most of its magnets, ordered alloys and semimetals, every crystal of over 24 atoms, and those with Pr, Nd or a noble gas.", "properties": {"valence offset": {"bar": "missed, with a mean error in a change of 0.92 eV, against a bar of 0.35 and 1.76 for predicting no change", "least_change_taken_as_resolved": "0.95 eV"}, "conduction offset": {"bar": "missed, with a mean error in a change of 0.70 eV, against a bar of 0.35 and 1.42 for predicting no change", "least_change_taken_as_resolved": "0.95 eV"}}}, "known_limit": "Our DFT code often warns that a k-mesh, which is shifted off Γ, lacks the crystal's symmetry. For 107 bulk crystals with that warning, the HSE06 gaps were within 0.1 eV of VASP's. Its effect on the slabs is untested.", "warnings": ["Nothing tests how far the two crystals would react in time, or whether this interface could be grown. Other faces, endings or oxygen contents can give very different values."], "caution": "Some of these results are doubtful; see the notes after them.", "substrate": {"formula": "Si3N4", "space_group": "P6_3/m", "lattice_lengths_A": [7.597, 7.597, 2.903], "face": "(0001)", "cells_in_the_ending": 1, "outer_planes_before_relaxing": "Si₃N₄, Si₃N₄ at 1.5 Å, Si₃N₄ at 2.9 Å", "on_the_relaxed_bare_face": "each element's outermost atom lies at a depth of 0.0 Å for N and 0.5 Å for Si", "hse06_gap_eV": 5.79, "r2scan_rvv10_gap_without_spin_orbit_coupling_eV": 4.97, "spin_orbit_coupling_included": false, "bare_ionisation_energy_eV": 6.82, "bare_electron_affinity_eV": 1.03}, "film": {"formula": "ZnS", "space_group": "F-43m", "lattice_lengths_A": [5.37, 5.37, 5.37], "face": "(111)A", "cells_in_the_ending": 4, "outer_planes_before_relaxing": "Zn₃, S₄ at 0.8 Å", "on_the_relaxed_bare_face": "each element's outermost atom lies at a depth of 0.0 Å for Zn and 0.1 Å for S", "note": "The lattice lengths are the unstrained crystal's, and the bare levels the strained film's.", "hse06_gap_eV": 3.4, "r2scan_rvv10_gap_without_spin_orbit_coupling_eV": 2.7, "spin_orbit_coupling_included": true, "bare_ionisation_energy_eV": 6.17, "bare_electron_affinity_eV": 2.77}, "fit": "4 cells of ZnS(111)A on 1 of Si₃N₄(0001), with [1-10] along [11-20], in 50.0 Å² and 155 atoms; the film is strained by +0.0% and +0.0% in the plane and +0.0% along its normal", "values": {"valence_offset_eV": -1.06, "conduction_offset_eV": -3.45, "work_of_separation_J_per_m2": 1.85, "shortest_distance_across_A": 1.92, "interface_dipole_eV": -1.71, "alignment": "staggered (type II), with the lower conduction edge in ZnS and the higher valence edge in Si₃N₄"}, "standard_errors": {}, "definitions": {"valence_offset_eV": "The film's valence edge less the substrate's.", "conduction_offset_eV": "The film's conduction edge less the substrate's.", "work_of_separation_J_per_m2": "The energy to part the interface into two relaxed slabs, with the film still strained.", "shortest_distance_across_A": "The shortest distance between an atom of the substrate and one of the film.", "interface_dipole_eV": "How far joining raises the film's levels against the substrate's, from where a common vacuum level puts them."}, "search": ["the learned potential PET-MAD, with D3's dispersion, relaxed 32 placings of 2 pairs of endings, and has a work of separation of 1.96 J/m² for this one", "Si₃N₄ ends, before relaxing and in one cell of its face, in Si₃N₄, Si₃N₄ at 1.5 Å, Si₃N₄ at 2.9 Å", "ZnS(111)A is made neutral by a partly filled outer plane, and ends, before relaxing and in 4 cells of its face, in Zn₃, S₄ at 0.8 Å"], "other_endings": ["in the same DFT with ZnS ending in S, Zn₄ at 2.3 Å, which ranks 0.76 J/m² behind: valence offset +0.36 eV, conduction offset −2.02 eV, dipole +0.48 eV and work of separation 1.19 J/m², with a bare ionisation energy of 6.93 eV for ZnS and S–N nearest across (its joined cell's furthest atom, of S, moved 0.94 Å; less sure, for a rearranged bare slab)"], "bonding": "shortest distance across 1.92 Å (Zn–N, the film's atom first); contacts within 1.17 times their covalent radii and 0.7 Å of both atoms' shortest: Zn–N 6.0 per nm² at 1.92 Å, S–Si 6.0 per nm² at 2.33 Å", "structure": {"cell_A": [[7.597, 0.0, 0.0], [-3.799, 6.579, 0.0], [0.0, 0.0, 56.0]], "symbols": "Si Si Si N N N N Si Si Si N N N N Si Si Si N N N N Si Si Si N N N N Si Si Si N N N N Si Si Si N N N N Si Si Si N N N N Si Si Si N N N N Si Si Si N N N N Si Si Si N N N N Si Si Si N N N N Si Si Si N N N N Si Si Si N N N N Zn S S S S Zn Zn Zn Zn S S S S Zn Zn Zn Zn S S S S Zn Zn Zn Zn S S S S Zn Zn Zn Zn S S S S Zn Zn Zn Zn S S S S Zn Zn Zn Zn S S S S Zn Zn Zn Zn S S S S Zn Zn Zn", "substrate_atoms": 91, "positions_from_the_learned_potential_A": [[0.04, 2.71, 7.13], [-1.48, 5.19, 7.13], [1.43, 5.27, 7.13], [-0.0, 4.39, 6.66], [1.41, 1.93, 6.86], [4.76, 4.4, 6.86], [5.22, 0.26, 6.86], [3.98, 3.91, 8.26], [5.19, 1.18, 8.26], [2.23, 1.5, 8.26], [3.8, 2.19, 8.32], [2.34, 4.55, 8.36], [-1.04, 2.27, 8.36], [-1.32, 6.34, 8.36], [-0.19, 2.65, 9.84], [-1.41, 5.41, 9.84], [1.59, 5.1, 9.84], [-0.0, 4.39, 9.78], [1.38, 1.91, 9.78], [4.76, 4.43, 9.78], [5.25, 0.24, 9.78], [4.01, 3.91, 11.25], [5.18, 1.16, 11.25], [2.21, 1.52, 11.25], [3.8, 2.19, 11.25], [2.42, 4.6, 11.26], [-1.02, 2.19, 11.26], [-1.39, 6.37, 11.26], [-0.22, 2.67, 12.7], [-1.38, 5.43, 12.7], [1.59, 5.06, 12.7], [-0.0, 4.39, 12.7], [1.37, 1.97, 12.7], [4.82, 4.41, 12.7], [5.2, 0.2, 12.7], [4.01, 3.91, 14.15], [5.18, 1.15, 14.15], [2.21, 1.52, 14.15], [3.8, 2.19, 14.15], [2.43, 4.61, 14.15], [-1.02, 2.17, 14.15], [-1.41, 6.38, 14.15], [-0.22, 2.67, 15.6], [-1.38, 5.43, 15.6], [1.59, 5.06, 15.6], [-0.0, 4.39, 15.6], [1.37, 1.97, 15.6], [4.82, 4.41, 15.6], [5.2, 0.2, 15.6], [4.01, 3.91, 17.06], [5.18, 1.15, 17.06], [2.21, 1.52, 17.06], [3.8, 2.19, 17.06], [2.43, 4.61, 17.06], [-1.02, 2.17, 17.06], [-1.41, 6.38, 17.06], [-0.22, 2.67, 18.51], [-1.38, 5.43, 18.51], [1.59, 5.06, 18.51], [-0.0, 4.39, 18.51], [1.37, 1.97, 18.51], [4.82, 4.41, 18.51], [5.2, 0.2, 18.51], [4.0, 3.91, 19.95], [5.18, 1.16, 19.95], [2.21, 1.51, 19.95], [3.8, 2.19, 19.94], [2.42, 4.6, 19.96], [-1.02, 2.18, 19.96], [-1.4, 6.37, 19.96], [-0.19, 2.66, 21.41], [-1.39, 5.41, 21.41], [1.59, 5.08, 21.41], [0.0, 4.38, 21.41], [1.38, 1.94, 21.39], [4.79, 4.41, 21.39], [5.23, 0.22, 21.39], [3.98, 3.9, 22.86], [5.18, 1.18, 22.86], [2.24, 1.5, 22.86], [3.8, 2.19, 22.84], [2.4, 4.6, 22.87], [-1.01, 2.2, 22.88], [-1.38, 6.35, 22.87], [-0.08, 2.68, 24.26], [-1.43, 5.31, 24.26], [1.52, 5.16, 24.26], [0.0, 4.38, 24.31], [1.41, 1.99, 24.22], [4.82, 4.36, 24.22], [5.17, 0.23, 24.22], [-0.0, 2.2, 49.34], [5.8, 1.16, 48.28], [1.8, 1.16, 48.28], [-0.0, 4.27, 48.28], [3.8, 4.39, 48.58], [2.0, 5.43, 47.67], [-2.0, 5.43, 47.67], [0.0, 2.19, 46.96], [3.8, 2.32, 47.67], [1.89, 5.49, 45.27], [-1.89, 5.49, 45.27], [0.0, 2.2, 44.8], [3.8, 2.19, 45.27], [1.99, 3.34, 44.38], [5.61, 3.34, 44.38], [3.8, 6.48, 44.38], [3.8, 0.0, 44.42], [1.9, 3.29, 42.06], [-1.9, 3.29, 42.06], [-0.0, 0.0, 42.06], [3.8, 0.0, 42.06], [1.9, 1.1, 41.29], [5.7, 1.1, 41.29], [3.8, 4.39, 41.29], [-0.0, 4.39, 41.29], [1.9, 1.1, 38.96], [5.7, 1.1, 38.96], [3.8, 4.39, 38.96], [-0.0, 4.39, 38.96], [-1.9, 5.48, 38.19], [1.9, 5.48, 38.19], [3.8, 2.19, 38.19], [-0.0, 2.19, 38.19], [-1.9, 5.48, 35.86], [1.9, 5.48, 35.86], [3.8, 2.19, 35.86], [-0.0, 2.19, 35.86], [-1.9, 3.29, 35.08], [1.9, 3.29, 35.08], [3.8, 0.0, 35.08], [-0.0, 0.0, 35.08], [-1.9, 3.29, 32.76], [1.9, 3.29, 32.76], [3.8, 0.0, 32.76], [-0.0, 0.0, 32.76], [5.7, 1.1, 31.98], [1.9, 1.1, 31.98], [-0.0, 4.39, 31.98], [3.8, 4.39, 31.98], [5.7, 1.03, 29.65], [1.83, 1.14, 29.65], [-0.0, 4.39, 29.63], [3.86, 4.43, 29.65], [1.92, 5.4, 28.85], [-1.84, 5.55, 28.85], [-0.09, 2.23, 28.85], [3.8, 2.2, 29.04], [2.09, 5.07, 26.47], [-1.62, 5.85, 26.47], [-0.44, 2.23, 26.47], [3.81, 2.2, 26.8], [4.21, 4.3, 26.04], [1.79, 1.49, 26.04], [5.42, 0.79, 26.04]], "relaxed_positions_A": [[0.04, 2.71, 7.13], [-1.48, 5.19, 7.13], [1.43, 5.27, 7.13], [-0.0, 4.39, 6.66], [1.41, 1.93, 6.86], [4.76, 4.4, 6.86], [5.22, 0.26, 6.86], [3.98, 3.91, 8.26], [5.19, 1.18, 8.26], [2.23, 1.5, 8.26], [3.8, 2.19, 8.32], [2.34, 4.55, 8.36], [-1.04, 2.27, 8.36], [-1.32, 6.34, 8.36], [-0.19, 2.65, 9.84], [-1.41, 5.41, 9.84], [1.59, 5.1, 9.84], [-0.0, 4.39, 9.78], [1.38, 1.91, 9.78], [4.76, 4.43, 9.78], [5.25, 0.24, 9.78], [4.01, 3.91, 11.25], [5.18, 1.16, 11.25], [2.21, 1.52, 11.25], [3.8, 2.19, 11.25], [2.42, 4.6, 11.26], [-1.02, 2.19, 11.26], [-1.39, 6.37, 11.26], [-0.22, 2.67, 12.7], [-1.38, 5.43, 12.7], [1.59, 5.06, 12.7], [0.0, 4.39, 12.7], [1.37, 1.97, 12.7], [4.82, 4.41, 12.7], [5.2, 0.2, 12.7], [4.01, 3.91, 14.15], [5.18, 1.15, 14.15], [2.21, 1.52, 14.15], [3.8, 2.19, 14.15], [2.43, 4.61, 14.15], [-1.02, 2.17, 14.15], [-1.41, 6.38, 14.15], [-0.22, 2.67, 15.6], [-1.38, 5.43, 15.6], [1.59, 5.06, 15.6], [0.0, 4.39, 15.6], [1.37, 1.97, 15.6], [4.82, 4.41, 15.6], [5.2, 0.2, 15.6], [4.01, 3.91, 17.06], [5.18, 1.15, 17.06], [2.21, 1.52, 17.06], [3.8, 2.19, 17.06], [2.43, 4.61, 17.06], [-1.02, 2.17, 17.06], [-1.41, 6.38, 17.06], [-0.22, 2.67, 18.51], [-1.38, 5.43, 18.51], [1.59, 5.06, 18.51], [0.0, 4.39, 18.51], [1.37, 1.97, 18.51], [4.82, 4.41, 18.51], [5.2, 0.2, 18.51], [4.01, 3.91, 19.96], [5.18, 1.16, 19.96], [2.21, 1.52, 19.96], [3.8, 2.19, 19.95], [2.42, 4.61, 19.96], [-1.02, 2.18, 19.96], [-1.4, 6.37, 19.96], [-0.19, 2.67, 21.41], [-1.39, 5.41, 21.41], [1.59, 5.08, 21.41], [0.0, 4.39, 21.42], [1.38, 1.94, 21.41], [4.79, 4.41, 21.41], [5.23, 0.22, 21.41], [3.98, 3.9, 22.87], [5.18, 1.18, 22.87], [2.23, 1.5, 22.87], [3.8, 2.19, 22.87], [2.39, 4.6, 22.89], [-1.02, 2.21, 22.89], [-1.38, 6.36, 22.89], [-0.09, 2.69, 24.26], [-1.43, 5.31, 24.26], [1.52, 5.16, 24.27], [0.0, 4.39, 24.34], [1.41, 1.98, 24.25], [4.81, 4.38, 24.25], [5.18, 0.23, 24.25], [-0.0, 2.2, 49.38], [5.8, 1.16, 48.32], [1.8, 1.16, 48.32], [-0.0, 4.28, 48.32], [3.8, 4.39, 48.62], [2.0, 5.43, 47.71], [-2.0, 5.43, 47.72], [0.0, 2.19, 47.01], [3.8, 2.32, 47.71], [1.9, 5.49, 45.31], [-1.89, 5.49, 45.31], [0.0, 2.2, 44.84], [3.8, 2.19, 45.31], [1.99, 3.35, 44.42], [5.61, 3.35, 44.42], [3.8, 6.49, 44.42], [3.8, 0.01, 44.46], [1.9, 3.29, 42.1], [-1.9, 3.29, 42.1], [0.0, 0.0, 42.1], [3.8, 0.0, 42.1], [1.9, 1.1, 41.33], [5.7, 1.1, 41.33], [3.8, 4.39, 41.33], [0.0, 4.39, 41.33], [1.9, 1.1, 39.0], [5.7, 1.1, 39.0], [3.8, 4.39, 39.0], [0.0, 4.39, 39.0], [-1.9, 5.49, 38.23], [1.9, 5.49, 38.23], [3.8, 2.2, 38.23], [0.0, 2.2, 38.23], [-1.9, 5.49, 35.9], [1.9, 5.49, 35.9], [3.8, 2.2, 35.9], [0.0, 2.2, 35.9], [-1.9, 3.29, 35.12], [1.9, 3.29, 35.12], [3.8, 0.0, 35.12], [0.0, 0.0, 35.12], [-1.9, 3.29, 32.8], [1.9, 3.29, 32.8], [3.8, 0.0, 32.8], [0.0, 0.0, 32.8], [5.7, 1.1, 32.02], [1.9, 1.1, 32.02], [0.0, 4.39, 32.02], [3.8, 4.39, 32.02], [5.69, 1.01, 29.7], [1.83, 1.15, 29.7], [-0.0, 4.39, 29.68], [3.88, 4.43, 29.7], [1.93, 5.38, 28.88], [-1.83, 5.56, 28.88], [-0.1, 2.23, 28.88], [3.8, 2.2, 29.07], [2.1, 5.07, 26.52], [-1.64, 5.86, 26.52], [-0.45, 2.23, 26.52], [3.8, 2.19, 26.83], [4.21, 4.31, 26.07], [1.77, 1.49, 26.07], [5.42, 0.78, 26.07]], "largest_force_eV_per_A": 0.066}, "notes_on_the_results": {"warnings": ["ZnS's bare levels, and so the dipole, are those of its partly filled plane, and may be far from a real surface's. So may the line-up, where the crystals hardly bond.", "The joined cell has rearranged, moving an atom of Zn in ZnS by 2.3 Å, and another search could end elsewhere.", "Alone, the slab of ZnS has rearranged, moving an atom of Zn by 2.4 Å. Its bare levels are that slab's, and the work is measured against it."]}, "run_times": ["structure search with the learned potential PET-MAD and D3 (155 atoms): 710 s on 16 vCPUs (AMD EPYC).", "r²SCAN+rVV10 potentials and edges of a bulk crystal in our DFT code, 2 runs (2 to 14 atoms): 4 to 7 s each on 16 vCPUs (AMD EPYC).", "HSE06 band edges of a bulk crystal in our DFT code, 2 runs (2 to 14 atoms): 9 to 12 s each on 16 vCPUs (AMD EPYC, Intel Xeon).", "r²SCAN+rVV10 relaxation of a slab in our DFT code, 5 runs (64 to 155 atoms): 70 to 900 s each on 16 vCPUs (AMD EPYC, Intel Xeon).", "r²SCAN+rVV10 single point of a slab in our DFT code, 5 runs (64 to 155 atoms): 31 to 203 s each on 16 vCPUs (AMD EPYC)."]}